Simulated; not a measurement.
{"material": "P6₃/mmc WS₂(0001) on R-3c Al₂O₃(0001)", "family": "junctions of semiconductors and insulators", "design": {"substrate": "Al2O3", "film": "WS2", "fit": 1}, "method": "One abrupt interface between two stoichiometric slabs in vacuum, at 0 K, with the film strained to the substrate. Indices are on the axes of each space group's standard setting. Each crystal was relaxed beforehand in r²SCAN+rVV10 in VASP. The learned potential PET-MAD ranked its faces and endings, and with D3 chose the arrangement, and but for magnetic metals and some other magnets set the film's thinning and inner displacements and each slab's far face, which DFT holds as they are. r²SCAN+rVV10 in our DFT code (PAW, 480 eV, dipole correction) relaxed up to 6 Å on each side of the interface, and the same atoms of each slab alone, for up to three pairs of endings. The values are those of the pair with the highest work of separation less the cost of its two cuts, which is the potential's less what the bare slabs gain in DFT. Band edges are those of the unstrained bulk crystals in HSE06, plus any spin–orbit shift from r²SCAN in VASP, lined up by the atoms' potentials in each slab's middle, and followed to the interface along any field there.", "check_against_measurements": {"summary": "The valence offsets were compared with published measurements on 103 pairs, whatever face was measured, and the conduction offsets on 40, many of them derived from measured gaps. They were 0.91 and 0.93 eV off (root mean square). Half of the valence offsets were within 0.38 eV, but 19 missed by over 1 eV, and the worst by 3.9 eV. Sorted afterwards, those with a face that is said to be made neutral by a partly filled plane, or with a warning of a field, did no better than predicting no change, and those with a gap of over 6 eV were about 1.2 eV off. The work and the dipole are unchecked. About a fifth of the library was added after this comparison: most of its magnets, ordered alloys and semimetals, every crystal of over 24 atoms, and those with Pr, Nd or a noble gas.", "properties": {"valence offset": {"bar": "missed, with a mean error in a change of 0.92 eV, against a bar of 0.35 and 1.76 for predicting no change", "least_change_taken_as_resolved": "0.95 eV"}, "conduction offset": {"bar": "missed, with a mean error in a change of 0.70 eV, against a bar of 0.35 and 1.42 for predicting no change", "least_change_taken_as_resolved": "0.95 eV"}}}, "known_limit": "Our DFT code often warns that a k-mesh, which is shifted off Γ, lacks the crystal's symmetry. For 107 bulk crystals with that warning, the HSE06 gaps were within 0.1 eV of VASP's. Its effect on the slabs is untested.", "warnings": ["Nothing tests how far the two crystals would react in time, or whether this interface could be grown. Other faces, endings or oxygen contents can give very different values."], "substrate": {"formula": "Al2O3", "space_group": "R-3c", "lattice_lengths_A": [4.749, 4.749, 12.952], "face": "(0001)", "cells_in_the_ending": 1, "outer_planes_before_relaxing": "Al, O₃ at 0.8 Å, Al at 1.7 Å, Al at 2.2 Å", "on_the_relaxed_bare_face": "each element's outermost atom lies at a depth of 0.0 Å for Al and 0.2 Å for O", "hse06_gap_eV": 8.2, "r2scan_rvv10_gap_without_spin_orbit_coupling_eV": 7.18, "spin_orbit_coupling_included": false, "bare_ionisation_energy_eV": 7.6, "bare_electron_affinity_eV": -0.6}, "film": {"formula": "WS2", "space_group": "P6_3/mmc", "lattice_lengths_A": [3.167, 3.167, 12.419], "face": "(0001)", "cells_in_the_ending": 1, "outer_planes_before_relaxing": "S, W at 1.6 Å", "on_the_relaxed_bare_face": "each element's outermost atom lies at a depth of 0.0 Å for S and 1.6 Å for W", "note": "The lattice lengths are the unstrained crystal's, and the bare levels the strained film's.", "hse06_gap_eV": 1.5, "r2scan_rvv10_gap_without_spin_orbit_coupling_eV": 1.11, "spin_orbit_coupling_included": true, "bare_ionisation_energy_eV": 5.35, "bare_electron_affinity_eV": 3.85}, "fit": "7 cells of WS₂(0001) on 3 of Al₂O₃(0001), with [1-540] along [10-10], in 58.6 Å² and 204 atoms; the film is strained by −1.8% and −1.8% in the plane and +1.5% along its normal", "values": {"valence_offset_eV": 1.65, "conduction_offset_eV": -5.05, "work_of_separation_J_per_m2": 0.46, "shortest_distance_across_A": 2.84, "interface_dipole_eV": -0.6, "alignment": "straddling (type I), with the lower conduction edge in WS₂ and the higher valence edge in WS₂"}, "standard_errors": {}, "definitions": {"valence_offset_eV": "The film's valence edge less the substrate's.", "conduction_offset_eV": "The film's conduction edge less the substrate's.", "work_of_separation_J_per_m2": "The energy to part the interface into two relaxed slabs, with the film still strained.", "shortest_distance_across_A": "The shortest distance between an atom of the substrate and one of the film.", "interface_dipole_eV": "How far joining raises the film's levels against the substrate's, from where a common vacuum level puts them."}, "search": ["the learned potential PET-MAD, with D3's dispersion, relaxed 32 placings, and has a work of separation of 0.76 J/m² for this one", "Al₂O₃ ends, before relaxing and in one cell of its face, in Al, O₃ at 0.8 Å, Al at 1.7 Å, Al at 2.2 Å", "WS₂ ends, before relaxing and in one cell of its face, in S, W at 1.6 Å"], "other_endings": [], "bonding": "shortest distance across 2.84 Å (S–Al, the film's atom first); contacts within 1.17 times their covalent radii and 0.7 Å of both atoms' shortest: none", "structure": {"cell_A": [[0.0, 8.226, 0.0], [-7.124, -4.113, 0.0], [0.0, 0.0, 53.76]], "symbols": "Al O O O Al Al O O O Al Al O O O Al Al O O O Al Al O O O Al Al O O O Al Al O O O Al Al O O O Al Al O O O Al Al O O O Al Al O O O Al Al O O O Al Al O O O Al Al O O O Al Al O O O Al Al O O O Al Al O O O Al Al O O O Al Al O O O Al Al O O O Al Al O O O Al Al O O O Al Al O O O Al Al O O O Al S W S S W S S W S S W S S W S S W S S W S S W S S W S S W S S W S S W S S W S S W S S W S S W S S W S S W S S W S S W S S W S S W S S W S S W S S W S S W S S W S S W S", "substrate_atoms": 120, "positions_from_the_learned_potential_A": [[-4.75, 2.74, 6.83], [-3.95, 1.27, 7.02], [-3.87, 4.17, 7.02], [-1.68, 2.78, 7.02], [-2.37, 1.37, 7.91], [-7.12, 4.11, 8.17], [-3.11, 0.09, 9.17], [-0.9, 1.37, 9.17], [-3.11, 2.65, 9.17], [-4.75, 2.74, 10.04], [-2.37, 1.37, 10.5], [-4.02, 4.0, 11.35], [-6.2, 2.74, 11.35], [-4.02, 1.48, 11.35], [-2.37, 4.11, 12.18], [-4.75, 2.74, 12.67], [-3.1, 2.85, 13.51], [-5.67, 4.11, 13.51], [-0.73, 1.26, 13.51], [-2.37, 1.37, 14.34], [-4.75, 0.0, 14.83], [-1.65, 2.63, 15.66], [-3.83, 1.37, 15.66], [-1.65, 0.11, 15.66], [-4.75, 2.74, 16.5], [-2.37, 1.37, 16.98], [-5.48, 1.48, 17.82], [-3.29, 2.74, 17.82], [-5.48, 4.0, 17.82], [-2.38, 4.11, 18.67], [-4.75, 2.74, 19.15], [-4.0, 1.26, 19.99], [-3.85, 4.12, 19.97], [-1.64, 2.83, 19.97], [-2.37, 1.36, 21.0], [-4.75, 0.0, 21.28], [-3.17, 0.08, 22.16], [-0.85, 1.34, 22.15], [-3.06, 2.7, 22.1], [-4.7, 2.74, 22.54], [-7.12, -1.37, 6.83], [-6.32, -2.84, 7.02], [-6.25, 0.06, 7.02], [-4.05, -1.33, 7.02], [-4.75, 5.48, 7.91], [-2.37, 4.11, 8.17], [-5.49, 4.2, 9.17], [-3.27, 5.48, 9.17], [-5.49, -1.46, 9.17], [-7.12, -1.37, 10.04], [-4.75, -2.74, 10.5], [-6.4, -0.11, 11.35], [-1.45, 2.74, 11.35], [-6.4, -2.63, 11.35], [-4.75, -0.0, 12.18], [-7.12, -1.37, 12.67], [-5.48, -1.26, 13.51], [-0.92, 4.11, 13.51], [-3.1, 5.37, 13.51], [-4.75, 5.48, 14.34], [-7.12, 4.11, 14.83], [-4.02, -1.48, 15.66], [-6.2, -2.74, 15.66], [-4.02, 4.22, 15.66], [-0.0, 2.74, 16.5], [-4.75, 5.48, 16.98], [-0.73, 1.48, 17.82], [-5.67, -1.37, 17.82], [-0.73, 4.0, 17.82], [-4.75, 0.0, 18.69], [-7.12, -1.37, 19.15], [-6.38, -2.84, 20.0], [-6.22, 0.01, 19.99], [-4.03, -1.28, 19.99], [-4.76, -2.75, 21.0], [-0.0, 0.0, 21.29], [-5.54, 4.18, 22.15], [-3.26, 5.41, 22.1], [-5.48, -1.4, 22.16], [-0.02, 2.78, 22.53], [-2.37, -1.37, 6.83], [-1.57, 5.38, 7.02], [-1.5, 0.06, 7.02], [-6.43, 2.78, 7.02], [-7.12, 1.37, 7.91], [-4.75, -0.0, 8.17], [-0.74, 4.2, 9.17], [-5.65, 1.37, 9.17], [-0.74, 6.76, 9.17], [-2.37, 6.85, 10.04], [-0.0, 5.48, 10.5], [-1.65, -0.11, 11.35], [-3.83, -1.37, 11.35], [-1.65, 5.6, 11.35], [-0.0, 8.23, 12.18], [-2.37, 6.85, 12.67], [-0.73, 6.97, 13.51], [-3.29, -0.0, 13.51], [-5.48, 1.26, 13.51], [-0.0, 5.48, 14.34], [-2.37, 4.11, 14.83], [-6.4, 2.63, 15.66], [-1.45, 5.48, 15.66], [-6.4, 0.11, 15.66], [-2.37, 6.85, 16.5], [-7.12, 1.37, 16.98], [-3.1, 5.6, 17.82], [-0.92, 6.85, 17.82], [-3.1, -0.11, 17.82], [-0.0, -0.0, 18.69], [-2.38, -1.37, 19.15], [-1.63, 5.39, 19.98], [-1.47, 0.01, 20.0], [-6.4, 2.84, 20.0], [-7.12, 1.39, 21.0], [-2.37, 4.11, 21.23], [-0.8, 4.23, 22.1], [-5.6, 1.34, 22.16], [-0.74, 6.82, 22.15], [-2.4, 6.82, 22.53], [-1.09, 5.27, 46.93], [-2.78, 5.85, 45.35], [-1.09, 5.27, 43.77], [-2.79, 5.86, 40.71], [-1.09, 5.27, 39.13], [-2.79, 5.86, 37.55], [-1.09, 5.27, 34.42], [-2.78, 5.86, 32.83], [-1.09, 5.27, 31.25], [-2.75, 5.86, 28.19], [-1.05, 5.28, 26.6], [-2.74, 5.92, 25.03], [-6.18, -1.2, 46.93], [-0.75, 3.5, 45.35], [-6.17, -1.2, 43.77], [-0.75, 3.51, 40.71], [-6.18, -1.2, 39.13], [-0.75, 3.51, 37.55], [-6.18, -1.19, 34.42], [-0.75, 3.51, 32.83], [-6.18, -1.19, 31.25], [-0.74, 3.52, 28.19], [-6.14, -1.18, 26.64], [-0.7, 3.49, 25.03], [-2.1, 2.33, 46.93], [-3.8, 2.91, 45.35], [-2.1, 2.33, 43.77], [-3.81, 2.92, 40.71], [-2.11, 2.33, 39.13], [-3.81, 2.92, 37.55], [-2.11, 2.34, 34.42], [-3.8, 2.92, 32.83], [-2.1, 2.34, 31.25], [-3.78, 2.95, 28.19], [-2.09, 2.34, 26.59], [-3.83, 2.93, 25.03], [-4.14, 4.68, 46.93], [-5.83, -2.96, 45.35], [-4.14, 4.68, 43.77], [-5.84, -2.96, 40.71], [-4.14, 4.68, 39.13], [-5.84, -2.96, 37.55], [-4.14, 4.69, 34.42], [-5.84, -2.95, 32.83], [-4.14, 4.69, 31.25], [-5.8, -2.95, 28.21], [-4.12, 4.71, 26.59], [-5.83, -2.93, 25.04], [-0.07, -0.02, 46.93], [-1.76, 0.56, 45.35], [-0.07, -0.02, 43.77], [-1.77, 0.57, 40.71], [-0.07, -0.02, 39.13], [-1.77, 0.57, 37.55], [-0.07, -0.02, 34.42], [-1.77, 0.57, 32.83], [-0.07, -0.02, 31.25], [-1.74, 0.6, 28.21], [-0.05, -0.0, 26.63], [-1.74, 0.57, 25.04], [-3.12, -0.61, 46.93], [-4.82, -0.02, 45.35], [-3.12, -0.61, 43.77], [-4.82, -0.02, 40.71], [-3.13, -0.61, 39.13], [-4.82, -0.02, 37.55], [-3.12, -0.6, 34.42], [-4.82, -0.02, 32.83], [-3.12, -0.6, 31.25], [-4.8, -0.0, 28.23], [-3.1, -0.58, 26.64], [-4.8, -0.0, 25.06], [-5.16, 1.74, 46.93], [-6.85, 2.33, 45.35], [-5.16, 1.74, 43.77], [-6.86, 2.33, 40.71], [-5.16, 1.74, 39.13], [-6.86, 2.33, 37.55], [-5.16, 1.75, 34.42], [-6.85, 2.33, 32.83], [-5.16, 1.75, 31.25], [-6.85, 2.34, 28.21], [-5.15, 1.75, 26.64], [-6.82, 2.36, 25.04]], "relaxed_positions_A": [[-4.75, 2.74, 6.83], [-3.95, 1.27, 7.02], [-3.87, 4.17, 7.02], [-1.68, 2.78, 7.02], [-2.37, 1.37, 7.91], [-7.12, 4.11, 8.17], [-3.11, 0.09, 9.17], [-0.9, 1.37, 9.17], [-3.11, 2.65, 9.17], [-4.75, 2.74, 10.04], [-2.37, 1.37, 10.5], [-4.02, 4.0, 11.35], [-6.2, 2.74, 11.35], [-4.02, 1.48, 11.35], [-2.37, 4.11, 12.18], [-4.75, 2.74, 12.67], [-3.1, 2.85, 13.51], [-5.67, 4.11, 13.51], [-0.73, 1.26, 13.51], [-2.37, 1.37, 14.34], [-4.75, 0.0, 14.83], [-1.65, 2.63, 15.66], [-3.83, 1.37, 15.66], [-1.65, 0.11, 15.66], [-4.75, 2.74, 16.5], [-2.37, 1.37, 16.98], [-5.48, 1.48, 17.82], [-3.29, 2.74, 17.82], [-5.48, 4.0, 17.82], [-2.38, 4.11, 18.66], [-4.75, 2.74, 19.13], [-4.01, 1.27, 20.0], [-3.85, 4.11, 19.99], [-1.63, 2.83, 19.99], [-2.37, 1.37, 21.0], [-4.75, 0.0, 21.27], [-3.18, 0.09, 22.17], [-0.86, 1.32, 22.15], [-3.05, 2.7, 22.12], [-4.72, 2.74, 22.41], [-7.12, -1.37, 6.83], [-6.32, -2.84, 7.02], [-6.25, 0.06, 7.02], [-4.05, -1.33, 7.02], [-4.75, 5.48, 7.91], [-2.37, 4.11, 8.17], [-5.49, 4.2, 9.17], [-3.27, 5.48, 9.17], [-5.49, -1.46, 9.17], [-7.12, -1.37, 10.04], [-4.75, -2.74, 10.5], [-6.4, -0.11, 11.35], [-1.45, 2.74, 11.35], [-6.4, -2.63, 11.35], [-4.75, 0.0, 12.18], [-7.12, -1.37, 12.67], [-5.48, -1.26, 13.51], [-0.92, 4.11, 13.51], [-3.1, 5.37, 13.51], [-4.75, 5.48, 14.34], [-7.12, 4.11, 14.83], [-4.02, -1.48, 15.66], [-6.2, -2.74, 15.66], [-4.02, 4.22, 15.66], [0.0, 2.74, 16.5], [-4.75, 5.48, 16.98], [-0.73, 1.48, 17.82], [-5.67, -1.37, 17.82], [-0.73, 4.0, 17.82], [-4.75, 0.0, 18.67], [-7.12, -1.37, 19.13], [-6.38, -2.84, 20.01], [-6.22, 0.0, 20.01], [-4.02, -1.28, 20.01], [-4.76, -2.75, 21.0], [0.0, -0.0, 21.27], [-5.55, 4.2, 22.15], [-3.26, 5.4, 22.12], [-5.46, -1.4, 22.17], [-0.02, 2.77, 22.39], [-2.37, -1.37, 6.83], [-1.57, 5.38, 7.02], [-1.5, 0.06, 7.02], [-6.43, 2.78, 7.02], [-7.12, 1.37, 7.91], [-4.75, -0.0, 8.17], [-0.74, 4.2, 9.17], [-5.65, 1.37, 9.17], [-0.74, 6.76, 9.17], [-2.37, 6.85, 10.04], [-0.0, 5.48, 10.5], [-1.65, -0.11, 11.35], [-3.83, -1.37, 11.35], [-1.65, 5.6, 11.35], [0.0, 8.23, 12.18], [-2.37, 6.85, 12.67], [-0.73, 6.97, 13.51], [-3.29, 0.0, 13.51], [-5.48, 1.26, 13.51], [0.0, 5.48, 14.34], [-2.37, 4.11, 14.83], [-6.4, 2.63, 15.66], [-1.45, 5.48, 15.66], [-6.4, 0.11, 15.66], [-2.37, 6.85, 16.5], [-7.12, 1.37, 16.98], [-3.1, 5.6, 17.82], [-0.92, 6.85, 17.82], [-3.1, -0.11, 17.82], [0.0, -0.0, 18.67], [-2.38, -1.37, 19.13], [-1.63, 5.39, 19.99], [-1.48, 0.01, 20.0], [-6.39, 2.84, 20.0], [-7.12, 1.38, 21.0], [-2.37, 4.11, 21.23], [-0.81, 4.24, 22.12], [-5.61, 1.32, 22.17], [-0.71, 6.82, 22.16], [-2.39, 6.83, 22.38], [-1.06, 5.28, 47.05], [-2.76, 5.87, 45.47], [-1.06, 5.28, 43.89], [-2.76, 5.87, 40.83], [-1.07, 5.28, 39.25], [-2.77, 5.87, 37.67], [-1.07, 5.29, 34.54], [-2.76, 5.88, 32.96], [-1.06, 5.29, 31.38], [-2.76, 5.86, 28.26], [-1.05, 5.29, 26.67], [-2.75, 5.9, 25.1], [-6.15, -1.18, 47.05], [-0.72, 3.52, 45.47], [-6.15, -1.18, 43.89], [-0.73, 3.52, 40.83], [-6.16, -1.18, 39.25], [-0.73, 3.52, 37.67], [-6.15, -1.17, 34.54], [-0.73, 3.53, 32.96], [-6.15, -1.17, 31.38], [-0.74, 3.52, 28.26], [-6.14, -1.18, 26.7], [-0.71, 3.5, 25.1], [-2.08, 2.34, 47.05], [-3.78, 2.93, 45.47], [-2.08, 2.34, 43.89], [-3.78, 2.93, 40.83], [-2.09, 2.35, 39.25], [-3.78, 2.93, 37.67], [-2.08, 2.35, 34.54], [-3.78, 2.94, 32.96], [-2.08, 2.35, 31.38], [-3.78, 2.94, 28.26], [-2.09, 2.34, 26.67], [-3.81, 2.93, 25.1], [-4.12, 4.69, 47.05], [-5.81, -2.95, 45.47], [-4.12, 4.69, 43.89], [-5.82, -2.94, 40.83], [-4.12, 4.7, 39.25], [-5.82, -2.94, 37.67], [-4.12, 4.7, 34.54], [-5.81, -2.94, 32.96], [-4.12, 4.7, 31.38], [-5.81, -2.95, 28.28], [-4.12, 4.7, 26.67], [-5.83, -2.94, 25.1], [-0.05, -0.01, 47.05], [-1.74, 0.58, 45.47], [-0.05, -0.01, 43.89], [-1.75, 0.58, 40.83], [-0.05, -0.0, 39.25], [-1.75, 0.58, 37.67], [-0.05, 0.0, 34.54], [-1.74, 0.59, 32.96], [-0.05, 0.0, 31.38], [-1.74, 0.59, 28.28], [-0.05, -0.0, 26.69], [-1.74, 0.57, 25.1], [-3.1, -0.59, 47.05], [-4.79, -0.01, 45.47], [-3.1, -0.59, 43.89], [-4.8, -0.0, 40.83], [-3.1, -0.59, 39.25], [-4.8, -0.0, 37.67], [-3.1, -0.59, 34.54], [-4.8, 0.0, 32.96], [-3.1, -0.59, 31.38], [-4.8, -0.0, 28.29], [-3.1, -0.58, 26.7], [-4.8, -0.01, 25.12], [-5.14, 1.76, 47.05], [-6.83, 2.34, 45.47], [-5.13, 1.76, 43.89], [-6.84, 2.35, 40.83], [-5.14, 1.76, 39.25], [-6.84, 2.35, 37.67], [-5.14, 1.76, 34.54], [-6.83, 2.35, 32.96], [-5.14, 1.76, 31.38], [-6.84, 2.34, 28.28], [-5.15, 1.75, 26.7], [-6.82, 2.35, 25.1]], "largest_force_eV_per_A": 0.056}, "run_times": ["structure search with the learned potential PET-MAD and D3 (204 atoms): 513 s on 16 vCPUs (Intel Xeon).", "r²SCAN+rVV10 potentials and edges of a bulk crystal in our DFT code, 2 runs (6 to 10 atoms): 7 to 8 s each on 16 vCPUs (AMD EPYC).", "HSE06 band edges of a bulk crystal in our DFT code, 2 runs (6 to 10 atoms): 10 to 20 s each on 16 vCPUs (AMD EPYC, Intel Xeon).", "r²SCAN+rVV10 relaxation of a slab in our DFT code, 3 runs (84 to 204 atoms): 37 to 422 s each on 16 vCPUs (AMD EPYC).", "r²SCAN+rVV10 single point of a slab in our DFT code, 3 runs (84 to 204 atoms): 51 to 270 s each on 16 vCPUs (AMD EPYC, Intel Xeon)."]}